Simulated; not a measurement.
{"material": "Cmcm CaTi₂O₄(001) on R-3m CuInO₂(01-12)", "family": "metals on semiconductors and insulators", "design": {"substrate": "CuInO2", "film": "CaTi2O4", "fit": 1}, "method": "One abrupt interface between two stoichiometric slabs in vacuum, at 0 K, with the film strained to the substrate. Indices are on the axes of each space group's standard setting. Each crystal was relaxed beforehand in r²SCAN+rVV10 in VASP. The learned potential PET-MAD ranked its faces and endings, and with D3 chose the arrangement, and but for magnetic metals and some other magnets set the film's thinning and inner displacements and each slab's far face, which DFT holds as they are. r²SCAN+rVV10 in our DFT code (PAW, 480 eV, dipole correction) relaxed up to 6 Å on each side of the interface, and the same atoms of each slab alone, for up to three pairs of endings. The values are those of the pair with the highest work of separation less the cost of its two cuts, which is the potential's less what the bare slabs gain in DFT. Band edges are those of the unstrained bulk crystals in HSE06, plus any spin–orbit shift from r²SCAN in VASP, lined up by the atoms' potentials in each slab's middle, and followed to the interface along any field there.", "check_against_measurements": {"summary": "The barriers were compared with published measurements on 249 pairs, whatever face was measured and with a pair's two barriers related by its measured gap, and were 0.45 eV off for electrons and 0.53 for holes (root mean square), with the largest misses on wide gaps. Their differences between two substrates under one metal beat predicting none, though for electrons only narrowly without the gaps of over 5 eV, but those between two metals on one substrate didn't: they were 0.44 eV off against 0.38, though 70% of those measured at 0.2 eV or more had the right sign. The works were compared with those of 62 pairs, mostly from liquid drops on ceramics or glass and then raised by 28% (the median by which the solid metals' calculated surface energies exceed their liquids' measured surface tensions), and were 0.76 J/m² too high on average, most of all on nitrides, SiC and diamond, and their differences were worse than predicting none (1.04 against 0.54 J/m²). The dipole is unchecked. Where two metals' barriers were calculated to differ by 0.65 eV or more, the measured difference was typically a third of that, so a ranking of metals is the calculation's, and may not hold in real contacts. The 25 electron barriers that were calculated at 0.6 eV or less, with 1.5 eV or more for holes, were 0.5 eV too low on average. About a fifth of the library was added after this comparison: most of its magnets, ordered alloys and semimetals, every crystal of over 24 atoms, and those with Pr, Nd or a noble gas. Eleven electron barriers with those metals, seven of them Cr's, were then 0.77 eV off, or 0.43 without Cr on BN, which was 2.2 eV too low. Three more were stopped unfinished.", "properties": {"electron barrier": {"bar": "missed, with an error in a change of substrate of 0.63 eV, against a bar of 0.40 and 1.31 for predicting no change", "least_change_taken_as_resolved": "0.65 eV"}, "hole barrier": {"bar": "missed, with an error in a change of substrate of 0.80 eV, against a bar of 0.40 and 1.71 for predicting no change", "least_change_taken_as_resolved": "0.8 eV"}}, "failed": {"a barrier's change between two metals on one substrate": "an error of 0.44 eV, against a bar of 0.40 and 0.38 for predicting no change", "work of separation": "an error in a change of 1.04 J/m², against a bar of 0.45 and 0.54 for predicting no change"}}, "known_limit": "Against measurements of liquid metals on crystals with a gap, this method's works of separation did worse than predicting no change. They are those of ideal, clean faces, and can be many times the measured ones, above all on diamond, SiC and nitrides. Our DFT code often warns that a k-mesh, which is shifted off Γ, lacks the crystal's symmetry. For 107 bulk crystals with that warning, the HSE06 gaps were within 0.1 eV of VASP's. Its effect on the slabs is untested.", "warnings": ["Nothing tests how far the two crystals would react in time, or whether this interface could be grown. Other faces, endings or oxygen contents can give very different values."], "caution": "Some of these results are doubtful; see the notes after them.", "substrate": {"formula": "CuInO2", "space_group": "R-3m", "lattice_lengths_A": [3.299, 3.299, 17.358], "face": "(01-12)", "cells_in_the_ending": 1, "outer_planes_before_relaxing": "O, CuIn at 0.6 Å, O at 1.1 Å, O at 2.7 Å", "on_the_relaxed_bare_face": "each element's outermost atom lies at a depth of 0.0 Å for O, 0.6 Å for Cu and 0.6 Å for In", "hse06_gap_eV": 1.69, "r2scan_rvv10_gap_without_spin_orbit_coupling_eV": 0.66, "spin_orbit_coupling_included": true, "bare_ionisation_energy_eV": 5.67, "bare_electron_affinity_eV": 3.98}, "film": {"formula": "CaTi2O4", "space_group": "Cmcm", "lattice_lengths_A": [3.07, 9.7, 10.027], "face": "(001)", "cells_in_the_ending": 1, "outer_planes_before_relaxing": "CaO, O at 1.4 Å, Ti at 1.9 Å, O at 2.5 Å", "on_the_relaxed_bare_face": "each element's outermost atom lies at a depth of 0.0 Å for Ca, 0.1 Å for O and 1.7 Å for Ti", "note": "The lattice lengths are the unstrained crystal's, and the bare levels the strained film's.", "bare_work_function_eV": 2.71}, "fit": "4 cells of CaTi₂O₄(001) on 3 of CuInO₂(01-12), with [100] along [01-1-1], in 60.3 Å² and 192 atoms; the film is strained by +2.0% and −0.8% in the plane and −0.4% along its normal", "values": {"electron_barrier_eV": 0.23, "hole_barrier_eV": 1.46, "work_of_separation_J_per_m2": 1.48, "shortest_distance_across_A": 2.27, "interface_dipole_eV": -1.5}, "standard_errors": {"electron_barrier_eV": 0.2, "hole_barrier_eV": 0.2, "interface_dipole_eV": 0.2}, "definitions": {"electron_barrier_eV": "The substrate's conduction edge less the Fermi level.", "hole_barrier_eV": "The Fermi level less the substrate's valence edge.", "work_of_separation_J_per_m2": "The energy to part the interface into two relaxed slabs, with the film still strained.", "shortest_distance_across_A": "The shortest distance between an atom of the substrate and one of the film.", "interface_dipole_eV": "How far joining raises the film's levels against the substrate's, from where a common vacuum level puts them.", "standard_errors": "Rough allowances for tied endings, a field in a slab, charge in r²SCAN's bands or a semimetal's gap on the k-mesh. They aren't statistical, and leave out the method's own error."}, "search": ["the learned potential PET-MAD, with D3's dispersion, relaxed 32 placings of 2 pairs of endings, and has a work of separation of 1.39 J/m² for this one", "CuInO₂ ends, before relaxing and in one cell of its face, in O, CuIn at 0.6 Å, O at 1.1 Å, O at 2.7 Å", "CaTi₂O₄ ends, before relaxing and in one cell of its face, in CaO, O at 1.4 Å, Ti at 1.9 Å, O at 2.5 Å"], "other_endings": ["in the same DFT with CaTi₂O₄ ending in O, Ti at 0.4 Å, O at 1.1 Å, Ti at 1.7 Å, which ranks 0.18 J/m² behind: electron barrier 0.70 eV, hole barrier 0.98 eV, dipole −1.82 eV and work of separation 1.27 J/m², with a bare work function of 2.87 eV for CaTi₂O₄ and Ti–O nearest across (its joined cell's furthest atom, of O, moved 1.51 Å; less sure, for a rearranged joined cell and an unsettled relaxation)"], "bonding": "shortest distance across 2.27 Å (Ca–O, the film's atom first); contacts within 1.17 times their covalent radii and 0.7 Å of both atoms' shortest: Ca–O 10.0 per nm² at 2.27–2.58 Å, Ca–In 1.7 per nm² at 3.40 Å, Ca–Cu 3.3 per nm² at 3.53–3.57 Å", "structure": {"cell_A": [[0.0, 6.091, 0.0], [-9.898, 0.0, 0.0], [0.0, 0.0, 51.84]], "symbols": "O Cu In O O Cu In O O Cu In O O Cu In O O Cu In O O Cu In O O Cu In O O Cu In O O Cu In O O Cu In O O Cu In O O Cu In O O Cu In O O Cu In O O Cu In O O Cu In O O Cu In O O Cu In O O Cu In O O Cu In O O Cu In O O Cu In O O Cu In O O Cu In O O Cu In O O Cu In O O Cu In O O Ti O Ti O Ca O O Ti O Ti O Ca O O Ti O Ti O Ca O O Ti O Ti O Ca O O Ti O Ti O Ca O O Ti O Ti O Ca O O Ti O Ti O Ca O O Ti O Ti O Ca O O Ti O Ti O Ca O O Ti O Ti O Ca O O Ti O Ti O Ca O O Ti O Ti O Ca O", "substrate_atoms": 108, "positions_from_the_learned_potential_A": [[-3.3, 0.64, 6.75], [-3.3, 5.0, 7.35], [-4.95, 1.77, 7.35], [-3.3, 3.21, 7.77], [-4.95, 1.6, 9.5], [-4.95, 5.95, 10.06], [-3.3, 2.92, 9.96], [-4.95, 4.2, 10.56], [-3.3, 2.47, 12.11], [-3.3, 0.73, 12.68], [-4.95, 3.78, 12.68], [-3.3, 5.08, 13.25], [-4.95, 3.36, 14.82], [-4.95, 1.62, 15.39], [-3.3, 4.67, 15.39], [-4.95, 5.98, 15.97], [-3.3, 4.26, 17.54], [-3.3, 2.52, 18.11], [-4.95, 5.56, 18.11], [-3.3, 0.78, 18.68], [-4.95, 5.15, 20.25], [-4.95, 3.41, 20.82], [-3.3, 0.37, 20.82], [-4.95, 1.67, 21.4], [-3.3, 6.04, 22.96], [-3.3, 4.3, 23.54], [-4.95, 1.26, 23.54], [-6.6, 2.57, 24.11], [-4.81, 0.73, 25.59], [-5.03, 5.14, 26.31], [-3.35, 2.13, 26.24], [-5.0, 3.4, 26.93], [-3.27, 1.93, 28.54], [-6.61, 0.04, 28.16], [-4.93, 3.35, 29.07], [-6.61, 4.83, 29.6], [-0.0, 0.64, 6.75], [-9.9, 5.0, 7.35], [-1.65, 1.77, 7.35], [-9.9, 3.21, 7.77], [-1.65, 1.6, 9.5], [-1.65, 5.95, 10.06], [-0.0, 2.92, 9.96], [-1.65, 4.2, 10.56], [-0.0, 2.47, 12.11], [-0.0, 0.73, 12.68], [-1.65, 3.78, 12.68], [-0.0, 5.08, 13.25], [-1.65, 3.36, 14.82], [-1.65, 1.62, 15.39], [-0.0, 4.67, 15.39], [-1.65, 5.98, 15.97], [-0.0, 4.26, 17.54], [-0.0, 2.52, 18.11], [-1.65, 5.56, 18.11], [-0.0, 0.78, 18.68], [-1.65, 5.15, 20.25], [-1.65, 3.41, 20.82], [-0.0, 0.37, 20.82], [-1.65, 1.67, 21.4], [-0.0, 6.04, 22.96], [-0.0, 4.3, 23.54], [-1.65, 1.26, 23.54], [-3.3, 2.57, 24.11], [-1.65, 0.9, 25.71], [-1.67, 5.23, 26.07], [-9.85, 2.17, 26.23], [-1.67, 3.48, 26.55], [-0.02, 2.03, 28.49], [-3.16, 0.16, 29.06], [-1.66, 3.42, 28.61], [-3.14, 4.5, 29.66], [-6.6, 0.64, 6.75], [-6.6, 5.0, 7.35], [-8.25, 1.77, 7.35], [-6.6, 3.21, 7.77], [-8.25, 1.6, 9.5], [-8.25, 5.95, 10.06], [-6.6, 2.92, 9.96], [-8.25, 4.2, 10.56], [-6.6, 2.47, 12.11], [-6.6, 0.73, 12.68], [-8.25, 3.78, 12.68], [-6.6, 5.08, 13.25], [-8.25, 3.36, 14.82], [-8.25, 1.62, 15.39], [-6.6, 4.67, 15.39], [-8.25, 5.98, 15.97], [-6.6, 4.26, 17.54], [-6.6, 2.52, 18.11], [-8.25, 5.56, 18.11], [-6.6, 0.78, 18.68], [-8.25, 5.15, 20.25], [-8.25, 3.41, 20.82], [-6.6, 0.37, 20.82], [-8.25, 1.67, 21.4], [-6.6, 6.04, 22.96], [-6.6, 4.3, 23.54], [-8.25, 1.26, 23.54], [-9.9, 2.57, 24.11], [-8.39, 0.75, 25.59], [-8.15, 5.15, 26.26], [-6.6, 1.83, 26.42], [-8.15, 3.41, 26.87], [-6.69, 2.24, 29.81], [-0.07, 0.25, 28.87], [-8.25, 3.45, 29.01], [-0.1, 4.61, 29.41], [-2.84, 4.97, 45.09], [-1.7, 3.44, 44.51], [-0.39, 1.92, 44.03], [-4.06, 4.97, 43.48], [-2.63, 3.45, 42.91], [-1.44, 4.97, 41.54], [-4.63, 4.97, 41.58], [-2.59, 3.44, 40.16], [-4.01, 4.97, 39.73], [-0.3, 1.93, 39.09], [-1.54, 3.47, 38.45], [-2.95, 4.99, 38.02], [-4.08, 3.46, 36.59], [-0.9, 3.45, 36.59], [-2.9, 4.99, 35.21], [-1.55, 3.46, 34.76], [-0.27, 1.91, 34.21], [-4.0, 5.0, 33.43], [-2.57, 3.47, 33.01], [-1.36, 4.95, 31.43], [-4.8, 5.05, 31.88], [-7.79, 0.4, 45.09], [-6.65, 4.97, 44.51], [-5.34, 3.44, 44.03], [-9.01, 0.4, 43.48], [-7.58, 4.97, 42.91], [-6.39, 0.4, 41.54], [-9.58, 0.4, 41.58], [-7.54, 4.96, 40.16], [-8.96, 0.4, 39.73], [-5.25, 3.46, 39.09], [-6.49, 4.99, 38.45], [-7.9, 0.42, 38.02], [-9.02, 4.98, 36.59], [-5.85, 4.98, 36.59], [-7.86, 0.41, 35.21], [-6.5, 5.01, 34.76], [-5.23, 3.46, 34.18], [-8.93, 0.4, 33.42], [-7.56, 5.01, 33.05], [-6.36, 0.45, 31.2], [-9.72, 0.42, 31.83], [-2.84, 1.92, 45.09], [-1.7, 0.4, 44.51], [-0.39, 4.97, 44.03], [-4.06, 1.92, 43.48], [-2.63, 0.4, 42.91], [-1.44, 1.92, 41.54], [-4.63, 1.92, 41.58], [-2.59, 0.39, 40.16], [-4.01, 1.92, 39.73], [-0.3, 4.98, 39.09], [-1.54, 0.42, 38.45], [-2.95, 1.94, 38.02], [-4.08, 0.42, 36.59], [-0.9, 0.41, 36.59], [-2.9, 1.93, 35.19], [-1.56, 0.4, 34.77], [-0.25, 4.99, 34.22], [-4.03, 1.92, 33.43], [-2.57, 0.39, 33.01], [-1.44, 1.9, 31.65], [-4.65, 1.98, 31.77], [-7.79, 3.44, 45.09], [-6.65, 1.92, 44.51], [-5.34, 0.4, 44.03], [-9.01, 3.45, 43.48], [-7.58, 1.92, 42.91], [-6.39, 3.44, 41.54], [-9.58, 3.45, 41.58], [-7.54, 1.92, 40.16], [-8.96, 3.45, 39.73], [-5.25, 0.41, 39.09], [-6.49, 1.94, 38.45], [-7.9, 3.47, 38.02], [-9.02, 1.94, 36.59], [-5.85, 1.93, 36.59], [-7.85, 3.46, 35.2], [-6.5, 1.91, 34.76], [-5.18, 0.42, 34.25], [-8.99, 3.45, 33.48], [-7.53, 1.9, 33.04], [-6.39, 3.49, 31.75], [-9.7, 3.38, 31.84]], "relaxed_positions_A": [[-3.3, 0.64, 6.75], [-3.3, 5.0, 7.35], [-4.95, 1.77, 7.35], [-3.3, 3.21, 7.77], [-4.95, 1.6, 9.5], [-4.95, 5.95, 10.06], [-3.3, 2.92, 9.96], [-4.95, 4.2, 10.56], [-3.3, 2.47, 12.11], [-3.3, 0.73, 12.68], [-4.95, 3.78, 12.68], [-3.3, 5.08, 13.25], [-4.95, 3.36, 14.82], [-4.95, 1.62, 15.39], [-3.3, 4.67, 15.39], [-4.95, 5.98, 15.97], [-3.3, 4.26, 17.54], [-3.3, 2.52, 18.11], [-4.95, 5.56, 18.11], [-3.3, 0.78, 18.68], [-4.95, 5.15, 20.25], [-4.95, 3.41, 20.82], [-3.3, 0.37, 20.82], [-4.95, 1.67, 21.4], [-3.3, 6.04, 22.96], [-3.3, 4.3, 23.54], [-4.95, 1.26, 23.54], [-6.6, 2.57, 24.11], [-4.84, 0.76, 25.6], [-4.97, 5.15, 26.27], [-3.35, 2.13, 26.24], [-4.97, 3.43, 26.92], [-3.27, 1.9, 28.53], [-6.6, 0.08, 28.17], [-4.96, 3.32, 29.04], [-6.61, 4.83, 29.58], [-0.0, 0.64, 6.75], [-9.9, 5.0, 7.35], [-1.65, 1.77, 7.35], [-9.9, 3.21, 7.77], [-1.65, 1.6, 9.5], [-1.65, 5.95, 10.06], [-0.0, 2.92, 9.96], [-1.65, 4.2, 10.56], [0.0, 2.47, 12.11], [0.0, 0.73, 12.68], [-1.65, 3.78, 12.68], [0.0, 5.08, 13.25], [-1.65, 3.36, 14.82], [-1.65, 1.62, 15.39], [0.0, 4.67, 15.39], [-1.65, 5.98, 15.97], [0.0, 4.26, 17.54], [0.0, 2.52, 18.11], [-1.65, 5.56, 18.11], [0.0, 0.78, 18.68], [-1.65, 5.15, 20.25], [-1.65, 3.41, 20.82], [0.0, 0.37, 20.82], [-1.65, 1.67, 21.4], [0.0, 6.04, 22.96], [0.0, 4.3, 23.54], [-1.65, 1.26, 23.54], [-3.3, 2.57, 24.11], [-1.64, 0.9, 25.71], [-1.66, 5.22, 26.06], [-9.85, 2.17, 26.23], [-1.67, 3.48, 26.57], [-0.03, 2.0, 28.49], [-3.18, 0.14, 29.06], [-1.67, 3.39, 28.63], [-3.15, 4.48, 29.66], [-6.6, 0.64, 6.75], [-6.6, 5.0, 7.35], [-8.25, 1.77, 7.35], [-6.6, 3.21, 7.77], [-8.25, 1.6, 9.5], [-8.25, 5.95, 10.06], [-6.6, 2.92, 9.96], [-8.25, 4.2, 10.56], [-6.6, 2.47, 12.11], [-6.6, 0.73, 12.68], [-8.25, 3.78, 12.68], [-6.6, 5.08, 13.25], [-8.25, 3.36, 14.82], [-8.25, 1.62, 15.39], [-6.6, 4.67, 15.39], [-8.25, 5.98, 15.97], [-6.6, 4.26, 17.54], [-6.6, 2.52, 18.11], [-8.25, 5.56, 18.11], [-6.6, 0.78, 18.68], [-8.25, 5.15, 20.25], [-8.25, 3.41, 20.82], [-6.6, 0.37, 20.82], [-8.25, 1.67, 21.4], [-6.6, 6.04, 22.96], [-6.6, 4.3, 23.54], [-8.25, 1.26, 23.54], [-9.9, 2.57, 24.11], [-8.36, 0.78, 25.61], [-8.2, 5.17, 26.25], [-6.6, 1.91, 26.38], [-8.19, 3.44, 26.87], [-6.7, 2.23, 29.84], [-0.1, 0.23, 28.87], [-8.26, 3.42, 29.01], [-0.12, 4.59, 29.43], [-2.82, 4.95, 45.13], [-1.68, 3.43, 44.55], [-0.37, 1.91, 44.07], [-4.04, 4.96, 43.52], [-2.61, 3.43, 42.95], [-1.43, 4.96, 41.58], [-4.62, 4.96, 41.62], [-2.58, 3.43, 40.2], [-3.99, 4.96, 39.77], [-0.28, 1.92, 39.13], [-1.52, 3.45, 38.49], [-2.93, 4.98, 38.06], [-4.06, 3.45, 36.63], [-0.89, 3.44, 36.63], [-2.88, 4.97, 35.24], [-1.52, 3.45, 34.8], [-0.24, 1.9, 34.26], [-3.98, 4.98, 33.45], [-2.57, 3.46, 33.04], [-1.4, 4.94, 31.44], [-4.81, 5.04, 31.92], [-7.77, 0.38, 45.13], [-6.63, 4.95, 44.55], [-5.32, 3.43, 44.07], [-8.99, 0.39, 43.52], [-7.56, 4.96, 42.95], [-6.37, 0.39, 41.58], [-9.57, 0.39, 41.62], [-7.53, 4.95, 40.2], [-8.94, 0.39, 39.77], [-5.23, 3.44, 39.13], [-6.47, 4.98, 38.49], [-7.88, 0.41, 38.06], [-9.01, 4.97, 36.63], [-5.83, 4.96, 36.63], [-7.84, 0.4, 35.24], [-6.48, 4.99, 34.81], [-5.21, 3.45, 34.23], [-8.92, 0.4, 33.43], [-7.56, 5.0, 33.06], [-6.39, 0.43, 31.19], [-9.75, 0.41, 31.86], [-2.82, 1.91, 45.13], [-1.68, 0.39, 44.55], [-0.37, 4.95, 44.07], [-4.04, 1.91, 43.52], [-2.61, 0.39, 42.95], [-1.43, 1.91, 41.58], [-4.62, 1.91, 41.62], [-2.58, 0.38, 40.2], [-3.99, 1.91, 39.77], [-0.28, 4.97, 39.13], [-1.52, 0.41, 38.49], [-2.93, 1.93, 38.06], [-4.06, 0.4, 36.63], [-0.89, 0.4, 36.63], [-2.88, 1.92, 35.21], [-1.53, 0.39, 34.81], [-0.22, 4.98, 34.27], [-4.03, 1.91, 33.47], [-2.57, 0.38, 33.04], [-1.48, 1.88, 31.67], [-4.67, 1.94, 31.82], [-7.77, 3.43, 45.13], [-6.63, 1.91, 44.55], [-5.32, 0.39, 44.07], [-8.99, 3.43, 43.52], [-7.56, 1.91, 42.95], [-6.37, 3.43, 41.58], [-9.57, 3.44, 41.62], [-7.53, 1.9, 40.2], [-8.94, 3.43, 39.77], [-5.23, 0.4, 39.13], [-6.47, 1.93, 38.49], [-7.88, 3.45, 38.06], [-9.01, 1.93, 36.63], [-5.83, 1.92, 36.63], [-7.84, 3.45, 35.22], [-6.48, 1.9, 34.8], [-5.15, 0.4, 34.31], [-8.99, 3.44, 33.5], [-7.53, 1.89, 33.07], [-6.4, 3.47, 31.76], [-9.74, 3.37, 31.88]], "largest_force_eV_per_A": 0.016}, "notes_on_the_results": {"warnings": ["The Fermi level has reached r²SCAN's own conduction band, whose carriers hold it back, so the barriers are less sure. The edges are read just behind the relaxed atoms.", "The joined cell has rearranged, moving an atom of O in CuInO₂ by 1.5 Å, and another search could end elsewhere.", "The crystals have begun to react or mix, and the values include that. These atoms have lost at least half of their shortest bonds to their own crystal, and are bonded to the other: 1 Cu of CuInO₂ (from O to Ca) and 1 O of CuInO₂ (from Cu to Ca)."]}, "run_times": ["structure search with the learned potential PET-MAD and D3 (192 atoms): 443 s on 16 vCPUs (AMD EPYC).", "r²SCAN+rVV10 potentials and edges of a bulk crystal in our DFT code (4 atoms): 5 s on 16 vCPUs (AMD EPYC).", "HSE06 band edges of a bulk crystal in our DFT code (4 atoms): 9 s on 16 vCPUs (AMD EPYC).", "r²SCAN+rVV10 relaxation of a slab in our DFT code, 2 runs (108 to 192 atoms): 159 to 585 s each on 16 vCPUs (AMD EPYC, Intel Xeon).", "r²SCAN+rVV10 single point of a slab in our DFT code (192 atoms): 305 s on 60 vCPUs (AMD EPYC).", "r²SCAN+rVV10 single point of a slab in our DFT code (108 atoms): 208 s on 16 vCPUs (AMD EPYC).", "r²SCAN+rVV10 relaxation of a slab in our DFT code, 5 runs (84 to 192 atoms): 294 to 7,990 s each on 16 vCPUs (AMD EPYC, Intel Xeon).", "r²SCAN+rVV10 single point of a slab in our DFT code, 2 runs (84 atoms): 233 to 455 s each on 16 vCPUs (AMD EPYC, Intel Xeon).", "r²SCAN+rVV10 single point of a slab in our DFT code (192 atoms): 1,419 s on 60 vCPUs (AMD EPYC)."]}